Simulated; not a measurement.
{"material": "Fm-3m SnTe(100) on R-3m LiCoO₂(10-14)", "family": "junctions of semiconductors and insulators", "design": {"substrate": "LiCoO2", "film": "SnTe", "fit": 1}, "method": "One abrupt interface between two stoichiometric slabs in vacuum, at 0 K, with the film strained to the substrate. Indices are on the axes of each space group's standard setting. Each crystal was relaxed beforehand in r²SCAN+rVV10 in VASP. The learned potential PET-MAD ranked its faces and endings, and with D3 chose the arrangement, and but for magnetic metals and some other magnets set the film's thinning and inner displacements and each slab's far face, which DFT holds as they are. r²SCAN+rVV10 in our DFT code (PAW, 480 eV, dipole correction) relaxed up to 6 Å on each side of the interface, and the same atoms of each slab alone, for up to three pairs of endings. The values are those of the pair with the highest work of separation less the cost of its two cuts, which is the potential's less what the bare slabs gain in DFT. Band edges are those of the unstrained bulk crystals in HSE06, plus any spin–orbit shift, lined up by the atoms' potentials in each slab's middle, and followed to the interface along any field there. The spin–orbit shifts of SnTe are HSE06's own, on that build. They're how far the whole zone's edges move, against the mean potential, when the coupling is turned on.", "check_against_measurements": {"summary": "The valence offsets were compared with published measurements on 103 pairs, whatever face was measured, and the conduction offsets on 40, many of them derived from measured gaps. They were 0.91 and 0.93 eV off (root mean square). Half of the valence offsets were within 0.38 eV, but 19 missed by over 1 eV, and the worst by 3.9 eV. Sorted afterwards, those with a face that is said to be made neutral by a partly filled plane, or with a warning of a field, did no better than predicting no change, and those with a gap of over 6 eV were about 1.2 eV off. The work and the dipole are unchecked. About a fifth of the library was added after this comparison: most of its magnets, ordered alloys and semimetals, every crystal of over 24 atoms, and those with Pr, Nd or a noble gas.", "properties": {"valence offset": {"bar": "missed, with a mean error in a change of 0.92 eV, against a bar of 0.35 and 1.76 for predicting no change", "least_change_taken_as_resolved": "0.95 eV"}, "conduction offset": {"bar": "missed, with a mean error in a change of 0.70 eV, against a bar of 0.35 and 1.42 for predicting no change", "least_change_taken_as_resolved": "0.95 eV"}}}, "known_limit": "Our DFT code often warns that a k-mesh, which is shifted off Γ, lacks the crystal's symmetry. For 107 bulk crystals with that warning, the HSE06 gaps were within 0.1 eV of VASP's. Its effect on the slabs is untested.", "warnings": ["LiCoO₂ is taken to have no magnetic order, and so has no spin here, whether or not r²SCAN would give it a moment.", "Nothing tests how far the two crystals would react in time, or whether this interface could be grown. Other faces, endings or oxygen contents can give very different values."], "caution": "Some of these results are doubtful; see the notes after them.", "substrate": {"formula": "LiCoO2", "space_group": "R-3m", "lattice_lengths_A": [2.803, 2.803, 13.86], "face": "(10-14)", "cells_in_the_ending": 1, "outer_planes_before_relaxing": "LiCoO₂, LiCoO₂ at 2.1 Å", "on_the_relaxed_bare_face": "each element's outermost atom lies at a depth of 0.0 Å for O, 0.0 Å for Li and 0.1 Å for Co", "hse06_gap_eV": 4.24, "r2scan_rvv10_gap_without_spin_orbit_coupling_eV": 1.92, "spin_orbit_coupling_included": false, "bare_ionisation_energy_eV": 6.38, "bare_electron_affinity_eV": 2.15}, "film": {"formula": "SnTe", "space_group": "Fm-3m", "lattice_lengths_A": [6.337, 6.337, 6.337], "face": "(100)", "cells_in_the_ending": 1, "outer_planes_before_relaxing": "SnTe, SnTe at 3.2 Å", "on_the_relaxed_bare_face": "each element's outermost atom lies at a depth of 0.0 Å for Te and 0.1 Å for Sn", "note": "The lattice lengths are the unstrained crystal's, and the bare levels the strained film's.", "hse06_gap_eV": null, "r2scan_rvv10_gap_without_spin_orbit_coupling_eV": 0.06, "spin_orbit_coupling_included": true, "bare_ionisation_energy_eV": null, "bare_electron_affinity_eV": null}, "fit": "4 cells of SnTe(100) on 5 of LiCoO₂(10-14), with [001] along [3-2-1-1], in 79.1 Å² and 236 atoms; the film is strained by −0.5% and −1.1% in the plane and +0.3% along its normal", "values": {"valence_offset_eV": null, "conduction_offset_eV": null, "work_of_separation_J_per_m2": 0.66, "shortest_distance_across_A": 2.23, "interface_dipole_eV": 0.21, "alignment": null}, "standard_errors": {}, "definitions": {"valence_offset_eV": "The film's valence edge less the substrate's.", "conduction_offset_eV": "The film's conduction edge less the substrate's.", "work_of_separation_J_per_m2": "The energy to part the interface into two relaxed slabs, with the film still strained.", "shortest_distance_across_A": "The shortest distance between an atom of the substrate and one of the film.", "interface_dipole_eV": "How far joining raises the film's levels against the substrate's, from where a common vacuum level puts them."}, "search": ["the learned potential PET-MAD, with D3's dispersion, relaxed 32 placings, and has a work of separation of 0.60 J/m² for this one", "LiCoO₂ ends, before relaxing and in one cell of its face, in LiCoO₂, LiCoO₂ at 2.1 Å", "SnTe ends, before relaxing and in one cell of its face, in SnTe, SnTe at 3.2 Å"], "other_endings": [], "bonding": "shortest distance across 2.23 Å (Sn–O, the film's atom first); contacts within 1.17 times their covalent radii and 0.7 Å of both atoms' shortest: Sn–O 2.5 per nm² at 2.23–2.29 Å, Sn–Co 2.5 per nm² at 2.72–2.77 Å, Te–Co 2.5 per nm² at 2.76–2.80 Å, Sn–Li 1.3 per nm² at 2.89 Å, Te–Li 1.3 per nm² at 3.08 Å", "structure": {"cell_A": [[2.803, 5.641, 0.0], [-11.212, 5.641, 0.0], [0.0, 0.0, 51.2]], "symbols": "O Li Co O O Li Co O O Li Co O O Li Co O O Li Co O O Li Co O O Li Co O O Li Co O O Li Co O O Li Co O O Li Co O O Li Co O O Li Co O O Li Co O O Li Co O O Li Co O O Li Co O O Li Co O O Li Co O O Li Co O O Li Co O O Li Co O O Li Co O O Li Co O O Li Co O O Li Co O O Li Co O O Li Co O O Li Co O O Li Co O O Li Co O O Li Co O O Li Co O O Li Co O O Li Co O O Li Co O O Li Co O O Li Co O O Li Co O O Li Co O O Li Co O O Li Co O O Li Co O O Li Co O O Li Co O Sn Te Sn Te Sn Te Sn Te Sn Te Sn Te Sn Te Sn Te Sn Te Sn Te Sn Te Sn Te Sn Te Sn Te Sn Te Sn Te Sn Te Sn Te Sn Te Sn Te Sn Te Sn Te Sn Te Sn Te Sn Te Sn Te Sn Te Sn Te", "substrate_atoms": 180, "positions_from_the_learned_potential_A": [[-7.01, 7.35, 6.73], [-8.41, 5.85, 6.72], [-8.41, 8.59, 6.83], [-7.01, 9.91, 6.84], [-8.41, 8.72, 8.65], [-7.01, 7.14, 8.73], [-7.01, 10.01, 8.76], [-5.61, 5.65, 8.86], [-7.01, 10.09, 10.69], [-8.41, 8.57, 10.77], [-8.41, 5.75, 10.77], [-7.01, 7.05, 10.84], [-8.41, 5.84, 12.68], [-7.01, 9.96, 12.75], [-7.01, 7.14, 12.75], [-5.61, 8.44, 12.83], [-7.01, 7.23, 14.67], [-8.41, 5.71, 14.74], [-8.41, 8.53, 14.74], [-7.01, 9.83, 14.82], [-8.41, 8.62, 16.65], [-7.01, 7.1, 16.73], [-7.01, 9.92, 16.73], [-8.41, 5.58, 16.81], [-7.01, 10.01, 18.64], [-8.41, 8.47, 18.71], [-8.41, 5.66, 18.72], [-7.01, 6.97, 18.8], [-8.4, 5.75, 20.64], [-7.01, 9.85, 20.75], [-7.0, 7.06, 20.73], [-5.61, 8.37, 20.87], [-7.0, 7.1, 22.64], [-8.45, 5.59, 22.69], [-8.43, 8.41, 22.71], [-7.01, 9.68, 22.96], [-4.2, 7.35, 6.73], [-5.61, 5.85, 6.72], [-5.61, 8.59, 6.83], [-7.01, 4.27, 6.84], [-5.61, 8.72, 8.65], [-4.21, 7.14, 8.73], [-7.01, 4.37, 8.76], [-2.8, 5.65, 8.86], [-7.01, 4.44, 10.69], [-5.61, 8.57, 10.77], [-5.61, 5.75, 10.77], [-4.2, 7.05, 10.84], [-5.61, 5.84, 12.68], [-7.01, 4.32, 12.75], [-4.2, 7.14, 12.75], [-2.8, 8.44, 12.83], [-4.2, 7.23, 14.67], [-5.61, 5.71, 14.74], [-5.61, 8.53, 14.74], [-7.01, 4.19, 14.82], [-5.61, 8.62, 16.65], [-4.2, 7.1, 16.73], [-7.01, 4.28, 16.73], [-5.61, 5.58, 16.81], [-7.0, 4.37, 18.64], [-5.61, 8.48, 18.71], [-5.61, 5.67, 18.72], [-4.21, 6.98, 18.78], [-5.6, 5.76, 20.62], [-7.03, 4.23, 20.73], [-4.2, 7.07, 20.71], [-2.81, 8.34, 20.8], [-4.17, 7.11, 22.6], [-5.49, 5.6, 22.57], [-5.58, 8.35, 22.83], [-6.99, 4.09, 22.97], [-1.4, 7.35, 6.73], [-2.8, 5.85, 6.72], [-5.61, 2.95, 6.83], [-4.2, 4.27, 6.84], [-5.61, 3.08, 8.65], [-1.4, 7.14, 8.73], [-4.2, 4.37, 8.76], [0.0, 5.65, 8.86], [-4.2, 4.44, 10.69], [-5.61, 2.92, 10.77], [-2.8, 5.75, 10.77], [-1.4, 7.05, 10.84], [-2.8, 5.84, 12.68], [-4.2, 4.32, 12.75], [-1.4, 7.14, 12.75], [-2.8, 2.8, 12.83], [-1.4, 7.23, 14.67], [-2.8, 5.71, 14.74], [-5.61, 2.89, 14.74], [-4.2, 4.19, 14.82], [-5.61, 2.98, 16.65], [-1.4, 7.1, 16.73], [-4.2, 4.28, 16.73], [-2.8, 5.58, 16.81], [-4.2, 4.37, 18.64], [-5.61, 2.84, 18.68], [-2.8, 5.67, 18.72], [-1.4, 6.97, 18.8], [-2.81, 5.77, 20.61], [-4.18, 4.23, 20.7], [-1.4, 7.06, 20.72], [-2.8, 2.7, 20.83], [-1.4, 7.15, 22.63], [-2.81, 5.51, 22.63], [-5.58, 2.81, 22.66], [-4.23, 4.11, 22.66], [-9.81, 7.35, 6.73], [0.0, 0.21, 6.72], [0.0, 2.95, 6.83], [1.4, 4.27, 6.84], [0.0, 3.08, 8.65], [-9.81, 7.14, 8.73], [1.4, 4.37, 8.76], [-8.41, 5.65, 8.86], [1.4, 4.44, 10.69], [0.0, 2.92, 10.77], [0.0, 0.1, 10.77], [-9.81, 7.05, 10.84], [0.0, 0.2, 12.68], [1.4, 4.32, 12.75], [-9.81, 7.14, 12.75], [-8.41, 8.44, 12.83], [-9.81, 7.23, 14.67], [0.0, 0.07, 14.74], [0.0, 2.89, 14.74], [1.4, 4.19, 14.82], [0.0, 2.98, 16.65], [-9.81, 7.1, 16.73], [1.4, 4.28, 16.73], [-8.41, 11.22, 16.81], [1.4, 4.37, 18.64], [-0.0, 2.84, 18.72], [-0.0, 0.02, 18.72], [-9.81, 6.96, 18.78], [0.0, 0.11, 20.63], [1.38, 4.2, 20.74], [-9.81, 7.05, 20.71], [-8.4, 8.33, 20.8], [-9.83, 7.12, 22.6], [2.71, 5.58, 22.66], [-0.01, 2.79, 22.73], [1.41, 4.04, 22.75], [-1.4, 1.71, 6.73], [0.0, 5.85, 6.72], [-2.8, 2.95, 6.83], [-1.4, 4.27, 6.84], [-2.8, 3.08, 8.65], [-1.4, 1.5, 8.73], [-1.4, 4.37, 8.76], [0.0, 0.01, 8.86], [-1.4, 4.44, 10.69], [-2.8, 2.92, 10.77], [0.0, 5.75, 10.77], [-1.4, 1.4, 10.84], [0.0, 5.84, 12.68], [-1.4, 4.32, 12.75], [-1.4, 1.5, 12.75], [-0.0, 2.8, 12.83], [-1.4, 1.59, 14.67], [0.0, 5.71, 14.74], [-2.8, 2.89, 14.74], [-1.4, 4.19, 14.82], [-2.8, 2.98, 16.65], [-1.4, 1.46, 16.73], [-1.4, 4.28, 16.73], [-0.0, 5.58, 16.81], [-1.41, 4.37, 18.64], [-2.79, 2.84, 18.71], [-0.0, 5.67, 18.72], [-1.4, 1.32, 18.8], [-0.01, 5.76, 20.63], [-1.38, 4.22, 20.75], [-1.4, 1.41, 20.72], [0.0, 2.69, 20.75], [-1.42, 1.5, 22.64], [-0.0, 5.53, 22.7], [-2.81, 2.85, 22.73], [-1.39, 4.09, 22.75], [-7.63, 9.2, 44.37], [-9.05, 6.36, 44.48], [-9.05, 6.37, 41.44], [-7.65, 9.18, 41.38], [-7.64, 9.19, 38.15], [-9.04, 6.37, 38.15], [-9.04, 6.37, 34.97], [-7.64, 9.19, 34.97], [-7.64, 9.19, 31.8], [-9.04, 6.37, 31.8], [-9.0, 6.28, 28.63], [-7.72, 9.15, 28.64], [-7.62, 9.33, 25.14], [-9.03, 6.16, 25.64], [-2.03, 6.38, 44.37], [-3.44, 3.54, 44.48], [-3.44, 3.55, 41.44], [-2.05, 6.36, 41.38], [-2.03, 6.37, 38.15], [-3.43, 3.55, 38.15], [-3.43, 3.55, 34.97], [-2.03, 6.37, 34.97], [-2.03, 6.37, 31.8], [-3.43, 3.55, 31.8], [-3.37, 3.53, 28.61], [-2.08, 6.4, 28.57], [-1.89, 6.42, 25.56], [-3.16, 3.4, 25.48], [-0.63, 2.15, 44.37], [0.76, 4.95, 44.48], [0.76, 4.96, 41.44], [-0.64, 2.13, 41.38], [-0.63, 2.14, 38.15], [0.77, 4.96, 38.15], [0.77, 4.96, 34.97], [-0.63, 2.14, 34.97], [-0.63, 2.14, 31.8], [0.77, 4.96, 31.8], [0.83, 5.07, 28.64], [-0.55, 2.19, 28.64], [-0.35, 2.53, 25.31], [0.81, 5.26, 25.7], [-6.23, 4.97, 44.37], [-4.84, 7.77, 44.48], [-4.84, 7.78, 41.44], [-6.25, 4.95, 41.38], [-6.24, 4.96, 38.15], [-4.83, 7.78, 38.15], [-4.83, 7.78, 34.97], [-6.24, 4.96, 34.97], [-6.24, 4.96, 31.8], [-4.83, 7.78, 31.8], [-4.91, 7.81, 28.66], [-6.24, 4.9, 28.65], [-6.52, 4.51, 25.13], [-5.23, 7.67, 25.49]], "relaxed_positions_A": [[-7.01, 7.35, 6.73], [-8.41, 5.85, 6.72], [-8.41, 8.59, 6.83], [-7.01, 9.91, 6.84], [-8.41, 8.72, 8.65], [-7.01, 7.14, 8.73], [-7.01, 10.01, 8.76], [-5.61, 5.65, 8.86], [-7.01, 10.09, 10.69], [-8.41, 8.57, 10.77], [-8.41, 5.75, 10.77], [-7.01, 7.05, 10.84], [-8.41, 5.84, 12.68], [-7.01, 9.96, 12.75], [-7.01, 7.14, 12.75], [-5.61, 8.44, 12.83], [-7.01, 7.23, 14.67], [-8.41, 5.71, 14.74], [-8.41, 8.53, 14.74], [-7.01, 9.83, 14.82], [-8.41, 8.62, 16.65], [-7.01, 7.1, 16.73], [-7.01, 9.92, 16.73], [-8.41, 5.58, 16.81], [-7.01, 10.01, 18.64], [-8.41, 8.49, 18.7], [-8.41, 5.67, 18.72], [-7.01, 6.98, 18.8], [-8.4, 5.76, 20.64], [-7.01, 9.87, 20.73], [-7.0, 7.07, 20.74], [-5.61, 8.39, 20.87], [-6.99, 7.1, 22.64], [-8.44, 5.61, 22.67], [-8.45, 8.4, 22.72], [-7.01, 9.69, 22.96], [-4.2, 7.35, 6.73], [-5.61, 5.85, 6.72], [-5.61, 8.59, 6.83], [-7.01, 4.27, 6.84], [-5.61, 8.72, 8.65], [-4.21, 7.14, 8.73], [-7.01, 4.37, 8.76], [-2.8, 5.65, 8.86], [-7.01, 4.44, 10.69], [-5.61, 8.57, 10.77], [-5.61, 5.75, 10.77], [-4.2, 7.05, 10.84], [-5.61, 5.84, 12.68], [-7.01, 4.32, 12.75], [-4.2, 7.14, 12.75], [-2.8, 8.44, 12.83], [-4.2, 7.23, 14.67], [-5.61, 5.71, 14.74], [-5.61, 8.53, 14.74], [-7.01, 4.19, 14.82], [-5.61, 8.62, 16.65], [-4.2, 7.1, 16.73], [-7.01, 4.28, 16.73], [-5.61, 5.58, 16.81], [-7.01, 4.38, 18.64], [-5.61, 8.49, 18.71], [-5.61, 5.68, 18.71], [-4.21, 6.98, 18.78], [-5.61, 5.78, 20.61], [-7.03, 4.25, 20.72], [-4.2, 7.08, 20.71], [-2.82, 8.35, 20.81], [-4.17, 7.12, 22.59], [-5.5, 5.61, 22.54], [-5.57, 8.37, 22.82], [-6.98, 4.1, 22.93], [-1.4, 7.35, 6.73], [-2.8, 5.85, 6.72], [-5.61, 2.95, 6.83], [-4.2, 4.27, 6.84], [-5.61, 3.08, 8.65], [-1.4, 7.14, 8.73], [-4.2, 4.37, 8.76], [0.0, 5.65, 8.86], [-4.2, 4.44, 10.69], [-5.61, 2.92, 10.77], [-2.8, 5.75, 10.77], [-1.4, 7.05, 10.84], [-2.8, 5.84, 12.68], [-4.2, 4.32, 12.75], [-1.4, 7.14, 12.75], [-2.8, 2.8, 12.83], [-1.4, 7.23, 14.67], [-2.8, 5.71, 14.74], [-5.61, 2.89, 14.74], [-4.2, 4.19, 14.82], [-5.61, 2.98, 16.65], [-1.4, 7.1, 16.73], [-4.2, 4.28, 16.73], [-2.8, 5.58, 16.81], [-4.21, 4.38, 18.64], [-5.61, 2.85, 18.68], [-2.8, 5.68, 18.71], [-1.4, 6.98, 18.79], [-2.81, 5.78, 20.61], [-4.18, 4.24, 20.68], [-1.4, 7.07, 20.71], [-2.8, 2.7, 20.82], [-1.41, 7.16, 22.62], [-2.81, 5.52, 22.63], [-5.58, 2.81, 22.66], [-4.24, 4.1, 22.64], [-9.81, 7.35, 6.73], [0.0, 0.21, 6.72], [0.0, 2.95, 6.83], [1.4, 4.27, 6.84], [0.0, 3.08, 8.65], [-9.81, 7.14, 8.73], [1.4, 4.37, 8.76], [-8.41, 5.65, 8.86], [1.4, 4.44, 10.69], [0.0, 2.92, 10.77], [0.0, 0.1, 10.77], [-9.81, 7.05, 10.84], [0.0, 0.2, 12.68], [1.4, 4.32, 12.75], [-9.81, 7.14, 12.75], [-8.41, 8.44, 12.83], [-9.81, 7.23, 14.67], [0.0, 0.07, 14.74], [0.0, 2.89, 14.74], [1.4, 4.19, 14.82], [0.0, 2.98, 16.65], [-9.81, 7.1, 16.73], [1.4, 4.28, 16.73], [-8.41, 11.22, 16.81], [1.4, 4.37, 18.64], [-0.0, 2.84, 18.71], [-0.0, 0.03, 18.72], [-9.81, 6.97, 18.79], [0.0, 0.12, 20.63], [1.39, 4.22, 20.73], [-9.82, 7.06, 20.71], [-8.4, 8.35, 20.83], [-9.83, 7.11, 22.59], [2.7, 5.6, 22.64], [-0.02, 2.8, 22.71], [1.41, 4.03, 22.74], [-1.4, 1.71, 6.73], [0.0, 5.85, 6.72], [-2.8, 2.95, 6.83], [-1.4, 4.27, 6.84], [-2.8, 3.08, 8.65], [-1.4, 1.5, 8.73], [-1.4, 4.37, 8.76], [0.0, 0.01, 8.86], [-1.4, 4.44, 10.69], [-2.8, 2.92, 10.77], [0.0, 5.75, 10.77], [-1.4, 1.4, 10.84], [0.0, 5.84, 12.68], [-1.4, 4.32, 12.75], [-1.4, 1.5, 12.75], [0.0, 2.8, 12.83], [-1.4, 1.59, 14.67], [0.0, 5.71, 14.74], [-2.8, 2.89, 14.74], [-1.4, 4.19, 14.82], [-2.8, 2.98, 16.65], [-1.4, 1.46, 16.73], [-1.4, 4.28, 16.73], [0.0, 5.58, 16.81], [-1.41, 4.38, 18.64], [-2.79, 2.85, 18.71], [-0.0, 5.67, 18.72], [-1.4, 1.33, 18.8], [-0.01, 5.77, 20.63], [-1.39, 4.23, 20.74], [-1.41, 1.42, 20.72], [-0.01, 2.7, 20.8], [-1.44, 1.5, 22.63], [-0.0, 5.53, 22.69], [-2.83, 2.85, 22.73], [-1.4, 4.09, 22.75], [-7.64, 9.19, 44.36], [-9.05, 6.34, 44.47], [-9.05, 6.35, 41.44], [-7.65, 9.16, 41.37], [-7.64, 9.17, 38.15], [-9.04, 6.35, 38.15], [-9.04, 6.35, 34.97], [-7.64, 9.17, 34.97], [-7.64, 9.17, 31.79], [-9.04, 6.35, 31.79], [-8.97, 6.28, 28.59], [-7.67, 9.17, 28.66], [-7.52, 9.43, 25.12], [-9.0, 6.34, 25.61], [-2.03, 6.37, 44.36], [-3.44, 3.52, 44.47], [-3.44, 3.53, 41.44], [-2.05, 6.34, 41.37], [-2.03, 6.35, 38.15], [-3.43, 3.53, 38.15], [-3.43, 3.53, 34.97], [-2.03, 6.35, 34.97], [-2.03, 6.35, 31.79], [-3.43, 3.53, 31.79], [-3.39, 3.5, 28.58], [-2.06, 6.36, 28.58], [-1.88, 6.38, 25.56], [-3.27, 3.39, 25.44], [-0.63, 2.13, 44.36], [0.76, 4.93, 44.47], [0.76, 4.94, 41.44], [-0.65, 2.11, 41.37], [-0.63, 2.12, 38.15], [0.77, 4.94, 38.15], [0.77, 4.94, 34.97], [-0.63, 2.12, 34.97], [-0.63, 2.12, 31.79], [0.77, 4.94, 31.79], [0.84, 5.07, 28.61], [-0.55, 2.2, 28.54], [-0.4, 2.49, 25.39], [0.84, 5.19, 25.67], [-6.23, 4.96, 44.36], [-4.85, 7.75, 44.47], [-4.84, 7.76, 41.44], [-6.25, 4.93, 41.37], [-6.24, 4.94, 38.15], [-4.83, 7.76, 38.15], [-4.83, 7.76, 34.97], [-6.24, 4.94, 34.97], [-6.24, 4.94, 31.79], [-4.83, 7.76, 31.79], [-4.92, 7.83, 28.63], [-6.21, 4.9, 28.6], [-6.45, 4.64, 25.09], [-5.07, 7.75, 25.46]], "largest_force_eV_per_A": 0.078}, "notes_on_the_results": {"warnings": ["Over the whole zone, and with spin–orbit coupling, HSE06 leaves SnTe next to no gap, so it has no band edges to line up.", "The joined cell has next to no gap in r²SCAN, so the offsets depend on how the states there are filled."], "why_null": "Values of hse06_gap_eV, bare_ionisation_energy_eV, bare_electron_affinity_eV, valence_offset_eV, conduction_offset_eV and alignment that aren't known to be sound are left out."}, "run_times": ["structure search with the learned potential PET-MAD and D3 (236 atoms): 308 s on 16 vCPUs (AMD EPYC).", "r²SCAN+rVV10 potentials and edges of a bulk crystal in our DFT code, 2 runs (2 to 4 atoms): 4 to 6 s each on 16 vCPUs (AMD EPYC).", "HSE06 band edges of a bulk crystal in our DFT code, 2 runs (2 to 4 atoms): 4 to 6 s each on 16 vCPUs (AMD EPYC).", "r²SCAN+rVV10 relaxation of a slab in our DFT code, 3 runs (56 to 236 atoms): 92 to 1,452 s each on 16 vCPUs (AMD EPYC, Intel Xeon).", "r²SCAN+rVV10 single point of a slab in our DFT code, 3 runs (56 to 236 atoms): 70 to 377 s each on 16 vCPUs (AMD EPYC, Intel Xeon).", "HSE06 band edges of LiCoO₂, at listed points and over the zone, in our DFT code (4 atoms): 11 s on 16 vCPUs (AMD EPYC).", "HSE06 band edges of SnTe, at listed points and over the zone, in our DFT code (2 atoms): 7 s on 16 vCPUs (AMD EPYC).", "HSE06 band edges of SnTe over the zone, without and with spin–orbit coupling, each started from r²SCAN, in our DFT code (2 atoms): 16 s on 16 vCPUs (Intel Xeon)."]}